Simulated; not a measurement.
{"formula": "Zn16Al13", "space_group": "I-43m", "property": "Bader charges", "method": {"name": "r²SCAN, with Bader's analysis of the density", "program": "our DFT code", "known_error": "In our tests on over 100 crystals, our DFT code's and VASP's mean charges of an element differed by 0.01 e in the median, and by about 0.3 e at most, in perchlorates, where our DFT code's match a calculation with all the electrons."}, "notes": ["Sites are numbered by element in the order of the structure's list, and are given only where an element's atoms differ by 0.05 e or more.", "A Bader charge is not an oxidation state: in a salt it's usually smaller, and in an alloy it also counts how the atoms share the space.", "Our own script averages the atoms' charges, and gives any maximum of the density on a bond between two like atoms of a non-metal or metalloid to those atoms.", "Electrons between the atoms, as in an electride, count as an atom's unless the density has a maximum there."], "values": {"mean_charges_e": {"Zn": -0.32, "Al": 0.4}, "charges_of_unlike_sites_e": {"Zn1": -0.18, "Zn2": -0.37, "Al1": 0.61, "Al2": 0.38}, "mean_basin_volumes_Å3": {"Zn": 17.0, "Al": 14.4}}, "structure": {"cell": {"a": 9.716}, "sites": [["Zn", "8c", 0.1622, 0.1622, 0.1622], ["Zn", "24g", 0.1368, 0.1368, 0.4436], ["Al", "2a", 0, 0, 0], ["Al", "24g", 0.0976, 0.0976, 0.709]], "relaxed_in": "r²SCAN", "starting_structure": "a guess, made by putting other elements into another crystal's structure, and relaxing or resizing it with learned potentials"}, "ground_state": {"method": "r²SCAN", "program": "our DFT code", "energy_above_hull_meV_per_atom": 103, "magnetic_order": "none"}, "run_times": {"this_property": ["Our DFT code, r²SCAN single point with Bader charges (29 atoms, 6×6×6 k-mesh): 18 s on 16 vCPUs (AMD EPYC)."]}}